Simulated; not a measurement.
{"material": "Pmmn CuTe(001) on F-43m SiGe(110)", "family": "metals on semiconductors and insulators", "design": {"substrate": "SiGe", "film": "CuTe", "fit": 1}, "method": "One abrupt interface between two stoichiometric slabs in vacuum, at 0 K, with the film strained to the substrate. Indices are on the axes of each space group's standard setting. Each crystal was relaxed beforehand in r²SCAN+rVV10 in VASP. The learned potential PET-MAD ranked its faces and endings, and with D3 chose the arrangement, and but for magnetic metals and some other magnets set the film's thinning and inner displacements and each slab's far face, which DFT holds as they are. r²SCAN+rVV10 in our DFT code (PAW, 480 eV, dipole correction) relaxed up to 6 Å on each side of the interface, and the same atoms of each slab alone, for up to three pairs of endings. The values are those of the pair with the highest work of separation less the cost of its two cuts, which is the potential's less what the bare slabs gain in DFT. Band edges are those of the unstrained bulk crystals in HSE06, plus any spin–orbit shift from r²SCAN in VASP, lined up by the atoms' potentials in each slab's middle, and followed to the interface along any field there.", "check_against_measurements": {"summary": "The barriers were compared with published measurements on 249 pairs, whatever face was measured and with a pair's two barriers related by its measured gap, and were 0.45 eV off for electrons and 0.53 for holes (root mean square), with the largest misses on wide gaps. Their differences between two substrates under one metal beat predicting none, though for electrons only narrowly without the gaps of over 5 eV, but those between two metals on one substrate didn't: they were 0.44 eV off against 0.38, though 70% of those measured at 0.2 eV or more had the right sign. The works were compared with those of 62 pairs, mostly from liquid drops on ceramics or glass and then raised by 28% (the median by which the solid metals' calculated surface energies exceed their liquids' measured surface tensions), and were 0.76 J/m² too high on average, most of all on nitrides, SiC and diamond, and their differences were worse than predicting none (1.04 against 0.54 J/m²). The dipole is unchecked. Where two metals' barriers were calculated to differ by 0.65 eV or more, the measured difference was typically a third of that, so a ranking of metals is the calculation's, and may not hold in real contacts. The 25 electron barriers that were calculated at 0.6 eV or less, with 1.5 eV or more for holes, were 0.5 eV too low on average. About a fifth of the library was added after this comparison: most of its magnets, ordered alloys and semimetals, every crystal of over 24 atoms, and those with Pr, Nd or a noble gas. Eleven electron barriers with those metals, seven of them Cr's, were then 0.77 eV off, or 0.43 without Cr on BN, which was 2.2 eV too low. Three more were stopped unfinished.", "properties": {"electron barrier": {"bar": "missed, with an error in a change of substrate of 0.63 eV, against a bar of 0.40 and 1.31 for predicting no change", "least_change_taken_as_resolved": "0.65 eV"}, "hole barrier": {"bar": "missed, with an error in a change of substrate of 0.80 eV, against a bar of 0.40 and 1.71 for predicting no change", "least_change_taken_as_resolved": "0.8 eV"}}, "failed": {"a barrier's change between two metals on one substrate": "an error of 0.44 eV, against a bar of 0.40 and 0.38 for predicting no change", "work of separation": "an error in a change of 1.04 J/m², against a bar of 0.45 and 0.54 for predicting no change"}}, "warnings": ["Nothing tests how far the two crystals would react in time, or whether this interface could be grown. Other faces, endings or oxygen contents can give very different values."], "caution": "Some of these results are doubtful; see the notes after them.", "substrate": {"formula": "SiGe", "space_group": "F-43m", "lattice_lengths_A": [5.53, 5.53, 5.53], "face": "(110)", "cells_in_the_ending": 1, "outer_planes_before_relaxing": "SiGe, SiGe at 2.0 Å", "on_the_relaxed_bare_face": "each element's outermost atom lies at a depth of 0.0 Å for Ge and 0.8 Å for Si", "hse06_gap_eV": 1.01, "r2scan_rvv10_gap_without_spin_orbit_coupling_eV": 0.72, "spin_orbit_coupling_included": true, "bare_ionisation_energy_eV": 5.18, "bare_electron_affinity_eV": 4.17}, "film": {"formula": "CuTe", "space_group": "Pmmn", "lattice_lengths_A": [3.195, 3.984, 7.101], "face": "(001)", "cells_in_the_ending": 1, "outer_planes_before_relaxing": "Te, Cu at 1.7 Å, Cu at 2.2 Å", "on_the_relaxed_bare_face": "each element's outermost atom lies at a depth of 0.0 Å for Te and 1.7 Å for Cu", "note": "The lattice lengths are the unstrained crystal's, and the bare levels the strained film's.", "bare_work_function_eV": 4.75}, "fit": "5 cells of CuTe(001) on 3 of SiGe(110), with [010] along [1-10], in 64.9 Å² and 118 atoms; the film is strained by +3.9% and −1.8% in the plane and −1.1% along its normal", "values": {"electron_barrier_eV": 0.59, "hole_barrier_eV": 0.42, "work_of_separation_J_per_m2": 0.46, "shortest_distance_across_A": 2.61, "interface_dipole_eV": -0.01}, "standard_errors": {}, "definitions": {"electron_barrier_eV": "The substrate's conduction edge less the Fermi level.", "hole_barrier_eV": "The Fermi level less the substrate's valence edge.", "work_of_separation_J_per_m2": "The energy to part the interface into two relaxed slabs, with the film still strained.", "shortest_distance_across_A": "The shortest distance between an atom of the substrate and one of the film.", "interface_dipole_eV": "How far joining raises the film's levels against the substrate's, from where a common vacuum level puts them."}, "search": ["the learned potential PET-MAD, with D3's dispersion, relaxed 32 placings, and has a work of separation of 0.60 J/m² for this one", "SiGe ends, before relaxing and in one cell of its face, in SiGe, SiGe at 2.0 Å", "CuTe ends, before relaxing and in one cell of its face, in Te, Cu at 1.7 Å, Cu at 2.2 Å", "the far face of SiGe, away from the interface, is capped with hydrogen, which the count of atoms includes"], "other_endings": [], "bonding": "shortest distance across 2.61 Å (Te–Si, the film's atom first); contacts within 1.17 times their covalent radii and 0.7 Å of both atoms' shortest: Te–Si 4.6 per nm² at 2.61–2.73 Å, Te–Ge 1.5 per nm² at 2.69 Å", "structure": {"cell_A": [[3.911, 0.0, 0.0], [0.0, 16.591, 0.0], [0.0, 0.0, 50.4]], "symbols": "Ge Si Ge Si Ge Si Ge Si Ge Si Ge Si Ge Si Ge Si Ge Si Ge Si Ge Si Ge Si H H Ge Si Ge Si Ge Si Ge Si Ge Si Ge Si Ge Si Ge Si Ge Si Ge Si Ge Si Ge Si H H Ge Si Ge Si Ge Si Ge Si Ge Si Ge Si Ge Si Ge Si Ge Si Ge Si Ge Si Ge Si H H Te Cu Cu Te Te Cu Cu Te Te Cu Cu Te Te Cu Cu Te Te Cu Cu Te Te Cu Cu Te Te Cu Cu Te Te Cu Cu Te Te Cu Cu Te Te Cu Cu Te", "substrate_atoms": 78, "positions_from_the_learned_potential_A": [[1.96, 2.75, 8.59], [0.01, 1.4, 8.58], [0.01, 0.0, 10.51], [1.96, 4.15, 10.51], [1.96, 2.77, 12.46], [0.0, 1.38, 12.46], [0.0, 0.0, 14.42], [1.96, 4.15, 14.42], [1.96, 2.77, 16.37], [0.0, 1.38, 16.37], [0.0, 5.53, 18.33], [1.96, 4.15, 18.33], [1.96, 2.77, 20.28], [0.0, 1.38, 20.28], [0.0, 0.0, 22.24], [1.96, 4.15, 22.24], [1.96, 2.77, 24.2], [0.0, 1.38, 24.2], [3.91, 16.54, 26.09], [1.95, 4.19, 26.11], [1.97, 2.73, 27.96], [0.01, 1.4, 27.95], [0.07, 0.29, 30.03], [1.88, 3.9, 30.02], [1.96, 3.64, 7.34], [0.01, 0.52, 7.37], [1.96, 8.28, 8.59], [0.01, 6.93, 8.58], [0.01, 5.53, 10.51], [1.96, 9.68, 10.51], [1.96, 8.3, 12.46], [0.0, 6.91, 12.46], [0.0, 5.53, 14.42], [1.96, 9.68, 14.42], [1.96, 8.3, 16.37], [0.0, 6.91, 16.37], [0.0, 11.06, 18.33], [1.96, 9.68, 18.33], [1.96, 8.3, 20.28], [0.0, 6.91, 20.28], [0.0, 5.53, 22.24], [1.96, 9.68, 22.24], [1.96, 8.3, 24.2], [0.0, 6.91, 24.2], [3.91, 5.55, 26.16], [1.95, 9.66, 26.2], [1.95, 8.21, 28.16], [3.9, 6.83, 28.2], [3.85, 5.27, 30.05], [1.91, 9.73, 30.0], [1.96, 9.17, 7.34], [0.01, 6.05, 7.37], [1.96, 13.81, 8.59], [0.01, 12.46, 8.58], [0.01, 11.06, 10.51], [1.96, 15.21, 10.51], [1.96, 13.83, 12.46], [0.0, 12.44, 12.46], [0.0, 11.06, 14.42], [1.96, 15.21, 14.42], [1.96, 13.83, 16.37], [0.0, 12.44, 16.37], [0.0, 16.59, 18.33], [1.96, 15.21, 18.33], [1.96, 13.83, 20.28], [0.0, 12.44, 20.28], [0.0, 11.06, 22.24], [1.96, 15.21, 22.24], [1.96, 13.83, 24.2], [0.0, 12.44, 24.2], [3.91, 11.08, 26.19], [1.95, 15.18, 26.17], [1.95, 13.89, 28.22], [3.9, 12.51, 28.15], [3.87, 11.09, 30.05], [2.0, 15.52, 30.05], [1.96, 14.7, 7.34], [0.01, 11.58, 7.37], [3.19, 10.45, 43.06], [1.24, 10.45, 41.36], [3.2, 8.8, 40.96], [1.24, 8.79, 39.27], [3.21, 10.4, 36.42], [1.26, 10.5, 34.82], [3.18, 8.87, 34.26], [1.31, 8.94, 32.49], [3.19, 13.77, 43.06], [1.24, 13.77, 41.36], [3.2, 12.11, 40.96], [1.24, 12.11, 39.27], [3.27, 13.79, 36.37], [1.31, 13.48, 34.79], [3.24, 12.01, 34.3], [1.15, 11.94, 32.51], [3.19, 0.49, 43.06], [1.24, 0.5, 41.36], [3.2, 15.43, 40.96], [1.24, 15.43, 39.27], [3.26, 0.61, 35.89], [1.29, 0.52, 34.21], [3.29, 15.22, 34.21], [1.39, 15.06, 32.55], [3.19, 3.81, 43.06], [1.24, 3.81, 41.36], [3.2, 2.16, 40.96], [1.24, 2.16, 39.27], [3.11, 3.78, 35.95], [1.18, 3.84, 34.24], [3.15, 2.23, 33.76], [1.17, 2.17, 31.96], [3.19, 7.13, 43.06], [1.24, 7.13, 41.36], [3.2, 5.48, 40.96], [1.24, 5.47, 39.27], [3.14, 7.17, 36.36], [1.2, 7.26, 34.75], [3.15, 5.67, 34.2], [1.09, 5.81, 32.49]], "relaxed_positions_A": [[1.96, 2.75, 8.59], [0.01, 1.4, 8.58], [0.01, 0.0, 10.51], [1.96, 4.15, 10.51], [1.96, 2.77, 12.46], [0.0, 1.38, 12.46], [0.0, 0.0, 14.42], [1.96, 4.15, 14.42], [1.96, 2.77, 16.37], [0.0, 1.38, 16.37], [0.0, 5.53, 18.33], [1.96, 4.15, 18.33], [1.96, 2.77, 20.28], [0.0, 1.38, 20.28], [0.0, 0.0, 22.24], [1.96, 4.15, 22.24], [1.96, 2.77, 24.2], [0.0, 1.38, 24.2], [3.88, 16.52, 26.08], [1.92, 4.18, 26.12], [1.93, 2.66, 27.93], [-0.03, 1.33, 27.97], [-0.09, 0.29, 30.08], [1.89, 3.84, 29.97], [1.96, 3.64, 7.34], [0.01, 0.52, 7.37], [1.96, 8.28, 8.59], [0.01, 6.93, 8.58], [0.01, 5.53, 10.51], [1.96, 9.68, 10.51], [1.96, 8.3, 12.46], [0.0, 6.91, 12.46], [0.0, 5.53, 14.42], [1.96, 9.68, 14.42], [1.96, 8.3, 16.37], [0.0, 6.91, 16.37], [0.0, 11.06, 18.33], [1.96, 9.68, 18.33], [1.96, 8.3, 20.28], [0.0, 6.91, 20.28], [0.0, 5.53, 22.24], [1.96, 9.68, 22.24], [1.96, 8.3, 24.2], [0.0, 6.91, 24.2], [3.88, 5.54, 26.16], [1.92, 9.65, 26.22], [1.9, 8.21, 28.22], [3.85, 6.82, 28.21], [3.86, 5.18, 30.0], [1.84, 9.83, 29.97], [1.96, 9.17, 7.34], [0.01, 6.05, 7.37], [1.96, 13.81, 8.59], [0.01, 12.46, 8.58], [0.01, 11.06, 10.51], [1.96, 15.21, 10.51], [1.96, 13.83, 12.46], [0.0, 12.44, 12.46], [0.0, 11.06, 14.42], [1.96, 15.21, 14.42], [1.96, 13.83, 16.37], [0.0, 12.44, 16.37], [0.0, 16.59, 18.33], [1.96, 15.21, 18.33], [1.96, 13.83, 20.28], [0.0, 12.44, 20.28], [0.0, 11.06, 22.24], [1.96, 15.21, 22.24], [1.96, 13.83, 24.2], [0.0, 12.44, 24.2], [3.87, 11.07, 26.19], [1.92, 15.17, 26.17], [1.87, 13.86, 28.19], [3.82, 12.46, 28.16], [3.79, 11.18, 30.15], [1.86, 15.52, 29.97], [1.96, 14.7, 7.34], [0.01, 11.58, 7.37], [3.4, 10.52, 43.33], [1.45, 10.52, 41.63], [3.41, 8.87, 41.23], [1.45, 8.86, 39.54], [3.44, 10.37, 36.68], [1.48, 10.76, 35.15], [3.34, 9.13, 34.33], [1.46, 9.13, 32.59], [3.4, 13.84, 43.33], [1.45, 13.84, 41.63], [3.41, 12.18, 41.23], [1.45, 12.18, 39.54], [3.47, 13.95, 36.49], [1.5, 13.49, 35.0], [3.44, 12.08, 34.47], [1.44, 12.01, 32.73], [3.4, 0.56, 43.33], [1.45, 0.57, 41.63], [3.41, 15.5, 41.23], [1.45, 15.5, 39.54], [3.53, 0.75, 35.76], [1.58, 0.5, 34.17], [3.42, 15.18, 34.23], [1.5, 15.08, 32.55], [3.4, 3.88, 43.33], [1.45, 3.88, 41.63], [3.41, 2.23, 41.23], [1.45, 2.22, 39.54], [3.31, 3.93, 35.77], [1.4, 4.18, 34.03], [3.48, 2.43, 33.67], [1.55, 2.2, 31.98], [3.4, 7.2, 43.33], [1.45, 7.2, 41.63], [3.41, 5.55, 41.23], [1.45, 5.54, 39.54], [3.3, 7.33, 36.37], [1.34, 7.41, 34.77], [3.28, 5.91, 34.1], [1.09, 6.08, 32.27]], "largest_force_eV_per_A": 0.079}, "notes_on_the_results": {"known_limit": "Against measurements of liquid metals on crystals with a gap, this method's works of separation did worse than predicting no change. They are those of ideal, clean faces, and can be many times the measured ones, above all on diamond, SiC and nitrides. Our DFT code often warns that a k-mesh, which is shifted off Γ, lacks the crystal's symmetry. For 107 bulk crystals with that warning, the HSE06 gaps were within 0.1 eV of VASP's. Its effect on the slabs is untested. ", "warnings": ["Alone, the slab of SiGe has states deep in its gap, as a face that isn't fully reconstructed does. Its bare levels, the dipole and the work may therefore be far from a real surface's, and so may the line-up where the crystals hardly bond."]}, "run_times": ["structure search with the learned potential PET-MAD and D3 (118 atoms): 290 s on 16 vCPUs (AMD EPYC).", "r²SCAN+rVV10 potentials and edges of a bulk crystal in our DFT code (2 atoms): 3 s on 16 vCPUs (AMD EPYC).", "HSE06 band edges of a bulk crystal in our DFT code (2 atoms): 4 s on 16 vCPUs (AMD EPYC).", "r²SCAN+rVV10 relaxation of a slab in our DFT code, 3 runs (40 to 118 atoms): 105 to 755 s each on 16 vCPUs (AMD EPYC, Intel Xeon).", "r²SCAN+rVV10 single point of a slab in our DFT code, 3 runs (40 to 118 atoms): 55 to 431 s each on 16 vCPUs (AMD EPYC, Intel Xeon)."]}